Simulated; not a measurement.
{"series": "Light impurities in Ta₂N, at Ta vacancies", "what_changes": "the guest", "about": "These values are gathered from the members' own records, and the series may have further members that aren't given here. A pair of members is compared in the methods that have both. The methods disagree on it if two put it in opposite orders, each by more than any stated margin, and it's otherwise too close to tell if one is within that margin. Signs are counted likewise. A percentage is null where the mean size is within the margin. Agreement between methods doesn't show that they're right.", "quantities": [{"quantity": "the static solution energy from the guest's element, with the removed atom going to its own pure element, in eV", "methods_and_checks": ["Calculated in VASP, in an ideal crystal, at r²SCAN's structures, which began from learned potentials' searches. The other methods are single points. We found no sound measurement for this sort of guest and host, so these values are unchecked."], "members": [{"member": "H", "note": "The guest's element is taken as H₂ gas.", "r²SCAN": 2.02, "r²SCAN+rVV10": 2.16, "PBEsol": 2.18, "RPBE": 1.96}, {"member": "He", "note": "The guest's element is taken as He gas.", "r²SCAN": 3.5, "r²SCAN+rVV10": 3.63, "PBEsol": 3.71, "RPBE": 3.4}, {"member": "B", "note": "The guest's element is taken as α-rhombohedral B. This crystal has empty places, and in the lowest interstitial at least one of its atoms has left its own site, which may take a high barrier. The values assume that such an atom stays near, though it may go off altogether and leave the guest with a vacancy. By the quicker settings, the guest in the undisturbed crystal lies about 0.2 eV higher, and would have a higher solution energy, a stronger binding to vacancies and perhaps a lower barrier, by up to that much. The guest is hardly bound, or repelled, at the places tried near that vacancy, and one further off may bind it more. Its own record lists a doubt.", "r²SCAN": 2.57, "r²SCAN+rVV10": 2.73, "PBEsol": 2.88, "RPBE": 2.35}, {"member": "C", "note": "The guest's element is taken as diamond, which is not its standard state. This crystal has empty places, and in the lowest interstitial at least one of its atoms has left its own site, which may take a high barrier. The values assume that such an atom stays near, though it may go off altogether and leave the guest with a vacancy. By the quicker settings, the guest in the undisturbed crystal lies about 0.2 eV higher, and would have a higher solution energy, a stronger binding to vacancies and perhaps a lower barrier, by up to that much. That vacancy isn't a plain one: with the guest a host atom leaves its site. Its own record lists a doubt.", "r²SCAN": 1.94, "r²SCAN+rVV10": 2.11, "PBEsol": 2.31, "RPBE": 1.78}, {"member": "O", "note": "The guest's element is taken as O₂ gas.", "r²SCAN": -0.85, "r²SCAN+rVV10": -0.81, "PBEsol": -0.56, "RPBE": -0.39}, {"member": "F", "note": "The guest's element is taken as F₂ gas.", "r²SCAN": -0.48, "r²SCAN+rVV10": -0.43, "PBEsol": 0.02, "RPBE": -0.05}, {"member": "P", "note": "The guest's element is taken as P₂ gas, which is not its standard state. This crystal has empty places, and in the lowest interstitial at least one of its atoms has left its own site, which may take a high barrier. The values assume that such an atom stays near, though it may go off altogether and leave the guest with a vacancy. By the quicker settings, the guest in the undisturbed crystal lies about 0.8 eV higher, and would have a higher solution energy, a stronger binding to vacancies and perhaps a lower barrier, by up to that much. That vacancy isn't a plain one: with the guest a host atom leaves its site. Its own record lists a doubt.", "r²SCAN": 1.44, "r²SCAN+rVV10": 1.38, "PBEsol": 1.43, "RPBE": 1.6}, {"member": "S", "note": "The guest's element is taken as S₂ gas, which is not its standard state. This crystal has empty places, and in the lowest interstitial at least one of its atoms has left its own site, which may take a high barrier. The values assume that such an atom stays near, though it may go off altogether and leave the guest with a vacancy. By the quicker settings, the guest in the undisturbed crystal lies about 0.4 eV higher, and would have a higher solution energy, a stronger binding to vacancies and perhaps a lower barrier, by up to that much. That vacancy isn't a plain one: with the guest a host atom leaves its site. Its own record lists a doubt.", "r²SCAN": 1.69, "r²SCAN+rVV10": 1.64, "PBEsol": 1.58, "RPBE": 1.85}, {"member": "Cl", "note": "The guest's element is taken as Cl₂ gas. This crystal has empty places, and in the lowest interstitial at least one of its atoms has left its own site, which may take a high barrier. The values assume that such an atom stays near, though it may go off altogether and leave the guest with a vacancy. Its own record lists a doubt.", "r²SCAN": 3.0, "r²SCAN+rVV10": 2.92, "PBEsol": 3.12, "RPBE": 3.34}, {"member": "Ar", "note": "The guest's element is taken as Ar gas. This crystal has empty places, and in the lowest interstitial at least one of its atoms has left its own site, which may take a high barrier. By the quicker settings, the guest in the undisturbed crystal lies about 0.1 eV higher, and would have a higher solution energy, a stronger binding to vacancies and perhaps a lower barrier, by up to that much. Its own record lists a doubt.", "r²SCAN": 7.9, "r²SCAN+rVV10": 7.82, "PBEsol": 7.78, "RPBE": 8.07}, {"member": "Br", "note": "The guest's element is taken as Br₂ gas, which is not its standard state. This crystal has empty places, and in the lowest interstitial at least one of its atoms has left its own site, which may take a high barrier. By the quicker settings, the guest in the undisturbed crystal lies about 0.2 eV higher, and would have a higher solution energy, a stronger binding to vacancies and perhaps a lower barrier, by up to that much. Its own record lists a doubt.", "r²SCAN": 4.25, "r²SCAN+rVV10": 4.13, "PBEsol": 4.11, "RPBE": 4.46}, {"member": "I", "note": "The guest's element is taken as I₂ gas, which is not its standard state. This crystal has empty places, and in the lowest interstitial at least one of its atoms has left its own site, which may take a high barrier. By the quicker settings, the guest in the undisturbed crystal lies about 1.0 eV higher, and would have a higher solution energy, a stronger binding to vacancies and perhaps a lower barrier, by up to that much. That vacancy isn't a plain one: with the guest a host atom leaves its site. Its own record lists a doubt.", "r²SCAN": 5.99, "r²SCAN+rVV10": 5.78, "PBEsol": 5.43, "RPBE": 5.91}], "agreement": {"margin": 0.03, "all methods": {"on_each_member's_sign": {"agree": 11, "disagree": 0, "too_close_to_tell": 1}, "on_each_pair's_order": {"agree": 64, "disagree": 2}}, "r²SCAN+rVV10 against r²SCAN": {"on_each_member's_sign": {"agree": 12, "disagree": 0}, "on_each_pair's_order": {"agree": 66, "disagree": 0}, "mean_difference": 0.0075, "mean_absolute_difference_as_percent_of_the_mean_size": 3.6, "mean_absolute_difference_in_changes_between_members_as_percent_of_their_mean_size": 5.2}, "PBEsol against r²SCAN": {"on_each_member's_sign": {"agree": 11, "disagree": 0, "too_close_to_tell": 1}, "on_each_pair's_order": {"agree": 65, "disagree": 1}, "mean_difference": 0.085, "mean_absolute_difference_as_percent_of_the_mean_size": 8.1, "mean_absolute_difference_in_changes_between_members_as_percent_of_their_mean_size": 11.7}, "RPBE against r²SCAN": {"on_each_member's_sign": {"agree": 12, "disagree": 0}, "on_each_pair's_order": {"agree": 65, "disagree": 1}, "mean_difference": 0.109, "mean_absolute_difference_as_percent_of_the_mean_size": 7.2, "mean_absolute_difference_in_changes_between_members_as_percent_of_their_mean_size": 9.6}}}, {"quantity": "the static binding energy of an interstitial guest to the vacancy, positive where they attract, in eV", "methods_and_checks": ["Calculated in VASP, in an ideal crystal, at r²SCAN's structures, which began from learned potentials' searches. The other methods are single points. We found no sound measurement for this sort of guest and host, so these values are unchecked."], "members": [{"member": "H", "r²SCAN": 0.73, "r²SCAN+rVV10": 0.73, "PBEsol": 0.6, "RPBE": 0.67}, {"member": "He", "r²SCAN": 3.7, "r²SCAN+rVV10": 3.74, "PBEsol": 3.63, "RPBE": 3.7}, {"member": "B", "note": "This crystal has empty places, and in the lowest interstitial at least one of its atoms has left its own site, which may take a high barrier. The values assume that such an atom stays near, though it may go off altogether and leave the guest with a vacancy. By the quicker settings, the guest in the undisturbed crystal lies about 0.2 eV higher, and would have a higher solution energy, a stronger binding to vacancies and perhaps a lower barrier, by up to that much. The guest is hardly bound, or repelled, at the places tried near that vacancy, and one further off may bind it more. Its own record lists a doubt.", "r²SCAN": 0.0, "r²SCAN+rVV10": 0.03, "PBEsol": 0.05, "RPBE": 0.02}, {"member": "C", "note": "This crystal has empty places, and in the lowest interstitial at least one of its atoms has left its own site, which may take a high barrier. The values assume that such an atom stays near, though it may go off altogether and leave the guest with a vacancy. By the quicker settings, the guest in the undisturbed crystal lies about 0.2 eV higher, and would have a higher solution energy, a stronger binding to vacancies and perhaps a lower barrier, by up to that much. That vacancy isn't a plain one: with the guest a host atom leaves its site. Its own record lists a doubt.", "r²SCAN": 0.18, "r²SCAN+rVV10": 0.18, "PBEsol": 0.12, "RPBE": 0.19}, {"member": "O", "r²SCAN": 1.54, "r²SCAN+rVV10": 1.53, "PBEsol": 1.49, "RPBE": 1.53}, {"member": "F", "r²SCAN": 2.51, "r²SCAN+rVV10": 2.56, "PBEsol": 2.64, "RPBE": 2.56}, {"member": "P", "note": "This crystal has empty places, and in the lowest interstitial at least one of its atoms has left its own site, which may take a high barrier. The values assume that such an atom stays near, though it may go off altogether and leave the guest with a vacancy. By the quicker settings, the guest in the undisturbed crystal lies about 0.8 eV higher, and would have a higher solution energy, a stronger binding to vacancies and perhaps a lower barrier, by up to that much. That vacancy isn't a plain one: with the guest a host atom leaves its site. Its own record lists a doubt.", "r²SCAN": 2.38, "r²SCAN+rVV10": 2.47, "PBEsol": 2.43, "RPBE": 2.27}, {"member": "S", "note": "This crystal has empty places, and in the lowest interstitial at least one of its atoms has left its own site, which may take a high barrier. The values assume that such an atom stays near, though it may go off altogether and leave the guest with a vacancy. By the quicker settings, the guest in the undisturbed crystal lies about 0.4 eV higher, and would have a higher solution energy, a stronger binding to vacancies and perhaps a lower barrier, by up to that much. That vacancy isn't a plain one: with the guest a host atom leaves its site. Its own record lists a doubt.", "r²SCAN": 2.93, "r²SCAN+rVV10": 2.99, "PBEsol": 2.89, "RPBE": 2.8}, {"member": "Cl", "note": "This crystal has empty places, and in the lowest interstitial at least one of its atoms has left its own site, which may take a high barrier. The values assume that such an atom stays near, though it may go off altogether and leave the guest with a vacancy. Its own record lists a doubt.", "r²SCAN": 4.79, "r²SCAN+rVV10": 4.88, "PBEsol": 4.53, "RPBE": 4.54}, {"member": "Ar", "note": "This crystal has empty places, and in the lowest interstitial at least one of its atoms has left its own site, which may take a high barrier. By the quicker settings, the guest in the undisturbed crystal lies about 0.1 eV higher, and would have a higher solution energy, a stronger binding to vacancies and perhaps a lower barrier, by up to that much. Its own record lists a doubt.", "r²SCAN": 6.38, "r²SCAN+rVV10": 6.48, "PBEsol": 6.49, "RPBE": 6.24}, {"member": "Br", "note": "This crystal has empty places, and in the lowest interstitial at least one of its atoms has left its own site, which may take a high barrier. By the quicker settings, the guest in the undisturbed crystal lies about 0.2 eV higher, and would have a higher solution energy, a stronger binding to vacancies and perhaps a lower barrier, by up to that much. Its own record lists a doubt.", "r²SCAN": 5.82, "r²SCAN+rVV10": 5.96, "PBEsol": 5.92, "RPBE": 5.6}, {"member": "I", "note": "This crystal has empty places, and in the lowest interstitial at least one of its atoms has left its own site, which may take a high barrier. By the quicker settings, the guest in the undisturbed crystal lies about 1.0 eV higher, and would have a higher solution energy, a stronger binding to vacancies and perhaps a lower barrier, by up to that much. That vacancy isn't a plain one: with the guest a host atom leaves its site. Its own record lists a doubt.", "r²SCAN": 7.1, "r²SCAN+rVV10": 7.29, "PBEsol": 7.37, "RPBE": 6.87}], "agreement": {"margin": 0.03, "all methods": {"on_each_member's_sign": {"agree": 11, "disagree": 0, "too_close_to_tell": 1}, "on_each_pair's_order": {"agree": 66, "disagree": 0}}, "r²SCAN+rVV10 against r²SCAN": {"on_each_member's_sign": {"agree": 11, "disagree": 0, "too_close_to_tell": 1}, "on_each_pair's_order": {"agree": 66, "disagree": 0}, "mean_difference": 0.065, "mean_absolute_difference_as_percent_of_the_mean_size": 2.1, "mean_absolute_difference_in_changes_between_members_as_percent_of_their_mean_size": 2.4}, "PBEsol against r²SCAN": {"on_each_member's_sign": {"agree": 11, "disagree": 0, "too_close_to_tell": 1}, "on_each_pair's_order": {"agree": 66, "disagree": 0}, "mean_difference": 0.00833, "mean_absolute_difference_as_percent_of_the_mean_size": 3.5, "mean_absolute_difference_in_changes_between_members_as_percent_of_their_mean_size": 5.6}, "RPBE against r²SCAN": {"on_each_member's_sign": {"agree": 11, "disagree": 0, "too_close_to_tell": 1}, "on_each_pair's_order": {"agree": 66, "disagree": 0}, "mean_difference": -0.0892, "mean_absolute_difference_as_percent_of_the_mean_size": 3.2, "mean_absolute_difference_in_changes_between_members_as_percent_of_their_mean_size": 4.3}}}]}